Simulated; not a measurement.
{"series": "Interstitials diffusing along the coincidence interface of RuAl(110) with Ta-terminated WC-type TaN(0001)", "what_changes": "the moving element", "about": "These values are gathered from the members' own records, and the series may have further members that aren't given here. A pair of members is compared in the methods that have both. The methods disagree on it if two put it in opposite orders, each by more than any stated margin, and it's otherwise too close to tell if one is within that margin. Signs are counted likewise. A percentage is null where the mean size is within the margin. Agreement between methods doesn't show that they're right.", "quantities": [{"quantity": "migration barrier in the easiest direction, in eV", "methods_and_checks": ["r²SCAN forms and saddles in the DFT code, from a learned potential's search, with the other methods as single points on those structures, scaled to their own lattices. They're at 0 K, with one defect in a small periodic cell. Each migration barrier counts from the lowest state in its own cell, so an interface that binds the mover can have a higher one than the crystal and still carry more. A migration barrier leaves out the cost of forming the defect. Antisites weren't sought beside a guest, while one of the host's own defects stands for any small group that was found with that atom less or more. Guests weren't tried inside the liner or cap. This sort missed its lab check, of activation energies along wires' interfaces. Differences between liners or caps were off by 0.39 eV, or 128% of their measured size. Real liners and caps are often amorphous, and ours are crystals."], "members": [{"member": "H as an interstitial", "r²SCAN": 0.55, "PBEsol": 0.53, "RPBE": 0.54}, {"member": "B as an interstitial", "r²SCAN": 1.92, "PBEsol": 1.88, "RPBE": 1.75}, {"member": "C as an interstitial", "r²SCAN": 1.87, "PBEsol": 1.86, "RPBE": 1.73}, {"member": "N as an interstitial", "r²SCAN": 1.94, "PBEsol": 1.77, "RPBE": 1.7}, {"member": "O as an interstitial", "r²SCAN": 1.76, "PBEsol": 1.79, "RPBE": 1.53}, {"member": "F as an interstitial", "r²SCAN": 1.52, "PBEsol": 1.38, "RPBE": 1.4}, {"member": "the Al interstitial", "note": "In the perfect crystal its lowest form is Al on Ru and what that has displaced, which in r²SCAN is 0.44 eV under the lowest listed one with no antisite.", "r²SCAN": 1.25, "PBEsol": 1.27, "RPBE": 1.24}, {"member": "the Ru interstitial", "r²SCAN": 1.21, "PBEsol": 1.22, "RPBE": 1.12}], "agreement": {"margin": 0.05, "all methods": {"on_each_member's_sign": {"agree": 8, "disagree": 0}, "on_each_pair's_order": {"agree": 23, "disagree": 1, "too_close_to_tell": 4}}, "PBEsol against r²SCAN": {"on_each_member's_sign": {"agree": 8, "disagree": 0}, "on_each_pair's_order": {"agree": 23, "disagree": 1, "too_close_to_tell": 4}, "mean_difference": -0.04, "mean_absolute_difference_as_percent_of_the_mean_size": 3.7, "mean_absolute_difference_in_changes_between_members_as_percent_of_their_mean_size": 15.3}, "RPBE against r²SCAN": {"on_each_member's_sign": {"agree": 8, "disagree": 0}, "on_each_pair's_order": {"agree": 24, "disagree": 0, "too_close_to_tell": 4}, "mean_difference": -0.126, "mean_absolute_difference_as_percent_of_the_mean_size": 8.4, "mean_absolute_difference_in_changes_between_members_as_percent_of_their_mean_size": 19.3}}}, {"quantity": "segregation energy of the lowest state, in eV (negative where it's bound)", "methods_and_checks": [{"for": ["H as an interstitial", "B as an interstitial", "C as an interstitial", "N as an interstitial", "O as an interstitial", "F as an interstitial", "the Ru interstitial"], "about": "r²SCAN forms and saddles in the DFT code, from a learned potential's search, with the other methods as single points on those structures, scaled to their own lattices. They're at 0 K, with one defect in a small periodic cell. Each migration barrier counts from the lowest state in its own cell, so an interface that binds the mover can have a higher one than the crystal and still carry more. A migration barrier leaves out the cost of forming the defect. Antisites weren't sought beside a guest, while one of the host's own defects stands for any small group that was found with that atom less or more. Guests weren't tried inside the liner or cap. This sort missed its lab check, of activation energies along wires' interfaces. Differences between liners or caps were off by 0.39 eV, or 128% of their measured size. Real liners and caps are often amorphous, and ours are crystals."}, {"for": ["the Al interstitial"], "about": "r²SCAN forms and saddles in the DFT code, from a learned potential's search, with the other methods as single points on those structures, scaled to their own lattices. They're at 0 K, with one defect in a small periodic cell. Each migration barrier counts from the lowest state in its own cell, so an interface that binds the mover can have a higher one than the crystal and still carry more. A migration barrier leaves out the cost of forming the defect. Antisites weren't sought beside a guest, while one of the host's own defects stands for any small group that was found with that atom less or more. Guests weren't tried inside the liner or cap. This sort missed its lab check, of activation energies along wires' interfaces. Differences between liners or caps were off by 0.39 eV, or 128% of their measured size. Real liners and caps are often amorphous, and ours are crystals. The perfect crystal's energy, from which a segregation energy counts, is corrected to a cell of 432 sites, by r²SCAN's change there, in every method. "}], "members": [{"member": "H as an interstitial", "r²SCAN": -0.42, "PBEsol": -0.42, "RPBE": -0.41}, {"member": "B as an interstitial", "r²SCAN": -0.79, "PBEsol": -0.84, "RPBE": -0.75}, {"member": "C as an interstitial", "r²SCAN": -1.26, "PBEsol": -1.29, "RPBE": -1.23}, {"member": "N as an interstitial", "r²SCAN": -1.54, "PBEsol": -1.63, "RPBE": -1.52}, {"member": "O as an interstitial", "r²SCAN": -1.7, "PBEsol": -1.88, "RPBE": -1.73}, {"member": "F as an interstitial", "r²SCAN": -2.07, "PBEsol": -2.09, "RPBE": -1.97}, {"member": "the Al interstitial", "note": "In the perfect crystal its lowest form is Al on Ru and what that has displaced, which in r²SCAN is 0.44 eV under the lowest listed one with no antisite. For the Al interstitial, in the perfect crystal: its lowest form has an atom on another element's site, and might come apart. For the Al interstitial, in the perfect crystal: its route in any direction passes a form with an atom on another element's site, and such routes weren't sought systematically.", "r²SCAN": -1.08, "PBEsol": -1.6, "RPBE": -1.38}, {"member": "the Ru interstitial", "r²SCAN": -1.31, "PBEsol": -1.77, "RPBE": -1.54}], "agreement": {"margin": 0.05, "all methods": {"on_each_member's_sign": {"agree": 8, "disagree": 0}, "on_each_pair's_order": {"agree": 24, "disagree": 2, "too_close_to_tell": 2}}, "PBEsol against r²SCAN": {"on_each_member's_sign": {"agree": 8, "disagree": 0}, "on_each_pair's_order": {"agree": 24, "disagree": 2, "too_close_to_tell": 2}, "mean_difference": -0.169, "mean_absolute_difference_as_percent_of_the_mean_size": 13.3, "mean_absolute_difference_in_changes_between_members_as_percent_of_their_mean_size": 36.1}, "RPBE against r²SCAN": {"on_each_member's_sign": {"agree": 8, "disagree": 0}, "on_each_pair's_order": {"agree": 25, "disagree": 1, "too_close_to_tell": 2}, "mean_difference": -0.045, "mean_absolute_difference_as_percent_of_the_mean_size": 7.5, "mean_absolute_difference_in_changes_between_members_as_percent_of_their_mean_size": 24.8}}}, {"quantity": "migration barrier in the easiest direction less the perfect crystal's, in eV", "methods_and_checks": ["r²SCAN forms and saddles in the DFT code, from a learned potential's search, with the other methods as single points on those structures, scaled to their own lattices. They're at 0 K, with one defect in a small periodic cell. Each migration barrier counts from the lowest state in its own cell, so an interface that binds the mover can have a higher one than the crystal and still carry more. A migration barrier leaves out the cost of forming the defect. Antisites weren't sought beside a guest, while one of the host's own defects stands for any small group that was found with that atom less or more. Guests weren't tried inside the liner or cap. This sort missed its lab check, of activation energies along wires' interfaces. Differences between liners or caps were off by 0.39 eV, or 128% of their measured size. Real liners and caps are often amorphous, and ours are crystals."], "members": [{"member": "H as an interstitial", "r²SCAN": 0.35, "PBEsol": 0.35, "RPBE": 0.35}, {"member": "B as an interstitial", "r²SCAN": 0.54, "PBEsol": 0.51, "RPBE": 0.45}, {"member": "C as an interstitial", "r²SCAN": 0.15, "PBEsol": 0.13, "RPBE": 0.18}, {"member": "N as an interstitial", "r²SCAN": -0.03, "PBEsol": -0.03, "RPBE": 0.06}, {"member": "O as an interstitial", "r²SCAN": 0.16, "PBEsol": 0.41, "RPBE": 0.28}, {"member": "F as an interstitial", "r²SCAN": 1.4, "PBEsol": 1.26, "RPBE": 1.3}, {"member": "the Al interstitial", "note": "In the perfect crystal its lowest form is Al on Ru and what that has displaced, which in r²SCAN is 0.44 eV under the lowest listed one with no antisite. For the Al interstitial, in the perfect crystal: its lowest form has an atom on another element's site, and might come apart. For the Al interstitial, in the perfect crystal: its route in any direction passes a form with an atom on another element's site, and such routes weren't sought systematically.", "r²SCAN": 0.71, "PBEsol": 0.94, "RPBE": 0.86}, {"member": "the Ru interstitial", "r²SCAN": 1.14, "PBEsol": 1.15, "RPBE": 1.06}], "agreement": {"margin": 0.05, "all methods": {"on_each_member's_sign": {"agree": 7, "disagree": 0, "too_close_to_tell": 1}, "on_each_pair's_order": {"agree": 26, "disagree": 1, "too_close_to_tell": 1}}, "PBEsol against r²SCAN": {"on_each_member's_sign": {"agree": 7, "disagree": 0, "too_close_to_tell": 1}, "on_each_pair's_order": {"agree": 26, "disagree": 1, "too_close_to_tell": 1}, "mean_difference": 0.0375, "mean_absolute_difference_as_percent_of_the_mean_size": 15.2, "mean_absolute_difference_in_changes_between_members_as_percent_of_their_mean_size": 24.5}, "RPBE against r²SCAN": {"on_each_member's_sign": {"agree": 7, "disagree": 0, "too_close_to_tell": 1}, "on_each_pair's_order": {"agree": 27, "disagree": 0, "too_close_to_tell": 1}, "mean_difference": 0.015, "mean_absolute_difference_as_percent_of_the_mean_size": 14.7, "mean_absolute_difference_in_changes_between_members_as_percent_of_their_mean_size": 19.9}}}, {"quantity": "activation energy of that mover's dilute flux in the easiest direction less the perfect crystal's, in eV (with the segregation energy counted)", "methods_and_checks": [{"for": ["H as an interstitial", "B as an interstitial", "C as an interstitial", "N as an interstitial", "O as an interstitial", "F as an interstitial", "the Ru interstitial"], "about": "r²SCAN forms and saddles in the DFT code, from a learned potential's search, with the other methods as single points on those structures, scaled to their own lattices. They're at 0 K, with one defect in a small periodic cell. Each migration barrier counts from the lowest state in its own cell, so an interface that binds the mover can have a higher one than the crystal and still carry more. A migration barrier leaves out the cost of forming the defect. Antisites weren't sought beside a guest, while one of the host's own defects stands for any small group that was found with that atom less or more. Guests weren't tried inside the liner or cap. This sort missed its lab check, of activation energies along wires' interfaces. Differences between liners or caps were off by 0.39 eV, or 128% of their measured size. Real liners and caps are often amorphous, and ours are crystals."}, {"for": ["the Al interstitial"], "about": "r²SCAN forms and saddles in the DFT code, from a learned potential's search, with the other methods as single points on those structures, scaled to their own lattices. They're at 0 K, with one defect in a small periodic cell. Each migration barrier counts from the lowest state in its own cell, so an interface that binds the mover can have a higher one than the crystal and still carry more. A migration barrier leaves out the cost of forming the defect. Antisites weren't sought beside a guest, while one of the host's own defects stands for any small group that was found with that atom less or more. Guests weren't tried inside the liner or cap. This sort missed its lab check, of activation energies along wires' interfaces. Differences between liners or caps were off by 0.39 eV, or 128% of their measured size. Real liners and caps are often amorphous, and ours are crystals. The perfect crystal's energy, from which a segregation energy counts, is corrected to a cell of 432 sites, by r²SCAN's change there, in every method. "}], "members": [{"member": "H as an interstitial", "r²SCAN": -0.07, "PBEsol": -0.07, "RPBE": -0.07}, {"member": "B as an interstitial", "r²SCAN": -0.24, "PBEsol": -0.32, "RPBE": -0.3}, {"member": "C as an interstitial", "r²SCAN": -1.11, "PBEsol": -1.16, "RPBE": -1.05}, {"member": "N as an interstitial", "r²SCAN": -1.58, "PBEsol": -1.66, "RPBE": -1.46}, {"member": "O as an interstitial", "r²SCAN": -1.54, "PBEsol": -1.46, "RPBE": -1.45}, {"member": "F as an interstitial", "r²SCAN": -0.67, "PBEsol": -0.83, "RPBE": -0.66}, {"member": "the Al interstitial", "note": "In the perfect crystal its lowest form is Al on Ru and what that has displaced, which in r²SCAN is 0.44 eV under the lowest listed one with no antisite. For the Al interstitial, in the perfect crystal: its lowest form has an atom on another element's site, and might come apart. For the Al interstitial, in the perfect crystal: its route in any direction passes a form with an atom on another element's site, and such routes weren't sought systematically.", "r²SCAN": -0.37, "PBEsol": -0.66, "RPBE": -0.53}, {"member": "the Ru interstitial", "r²SCAN": -0.17, "PBEsol": -0.62, "RPBE": -0.49}], "agreement": {"margin": 0.05, "all methods": {"on_each_member's_sign": {"agree": 8, "disagree": 0}, "on_each_pair's_order": {"agree": 25, "disagree": 1, "too_close_to_tell": 2}}, "PBEsol against r²SCAN": {"on_each_member's_sign": {"agree": 8, "disagree": 0}, "on_each_pair's_order": {"agree": 25, "disagree": 1, "too_close_to_tell": 2}, "mean_difference": -0.129, "mean_absolute_difference_as_percent_of_the_mean_size": 20.7, "mean_absolute_difference_in_changes_between_members_as_percent_of_their_mean_size": 27.0}, "RPBE against r²SCAN": {"on_each_member's_sign": {"agree": 8, "disagree": 0}, "on_each_pair's_order": {"agree": 25, "disagree": 1, "too_close_to_tell": 2}, "mean_difference": -0.0325, "mean_absolute_difference_as_percent_of_the_mean_size": 14.3, "mean_absolute_difference_in_changes_between_members_as_percent_of_their_mean_size": 23.1}}}]}